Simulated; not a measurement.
{"formula": "Fr2TlCuBr6", "space_group": "Fm-3m", "property": "plasma frequency and Fermi velocity", "method": {"name": "r²SCAN+rVV10", "program": "The DFT code and BoltzTraP2 26.3.1", "known_error": "In our tests on 28 metals, its plasma frequencies missed the measured ones by 13% in the median and were mostly too high, most of all in the magnets Fe and FeSn, at 1.7 and 2.6 times the measured."}, "notes": ["BoltzTraP2 interpolated the bands from 165 irreducible k-points. The sums over the Fermi surface are at 300 K, without spin–orbit coupling. The plasma frequency is Drude's, unscreened. All electrons are taken to have one mean free path λ, which isn't calculated. Correlations that make electrons heavier are left out.", "The remaining notes are on the crystal's structure and ground state.", "Nearly all the compounds of Fr from which the hull is built are copies of like elements' compounds, so a missing competing phase is likelier than usual.", "r²SCAN+rVV10 puts Cu's and Ag's filled d levels too high, so such a compound's gap is typically 1 to 2 eV too narrow, and can close."], "structure": {"cell": {"a": 10.873}, "sites": [["Fr", "8c", 0.25, 0.25, 0.25], ["Tl", "4a", 0, 0, 0], ["Cu", "4b", 0.5, 0.5, 0.5], ["Br", "24e", 0.2621, 0, 0]], "relaxed_in": "r²SCAN+rVV10", "starting_structure": "a guess, made by putting other elements into another crystal's structure, with its cell estimated from like compounds, by learned potentials and a fit to DFT's volumes"}, "values": {"plasma_frequency_eV": 1.6, "rms_fermi_velocity_1e5_m_per_s": 3.0, "resistivity_times_mean_free_path_1e-16_ohm_m2": 66.1}, "ground_state": {"method": "r²SCAN+rVV10", "program": "dft", "energy_above_hull_meV_per_atom": 0, "magnetic_order": "none"}, "notes_on_the_results": {"notes": ["On their own k-mesh, these sums have 0.35 states per eV and atom at the Fermi level."]}, "run_times": {"this_property": ["r²SCAN+rVV10 single point with band energies, 2 runs (10 atoms, 5×5×5 k-mesh): 46 s (bands at 16 k-points) and 54 s (bands at 35 k-points) on 4 vCPUs (Intel Xeon).", "r²SCAN+rVV10 single point with band energies, 5 runs (10 atoms, 5×5×5 k-mesh): from 24 s (bands at 72 k-points) to 56 s (bands at 320 k-points) on 16 vCPUs (Intel Xeon), summing to 3.3 min.", "BoltzTraP2, band interpolation and Boltzmann transport, 4 runs (10 atoms, 3 bands): from 4 s (35 irreducible k-points) to 6 s (165 irreducible k-points) on 4 vCPUs (Intel Xeon), summing to 20 s.", "Together these used 61 vCPU-minutes."]}}